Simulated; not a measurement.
{"material": "P4/nmm LaSF(001) on R-3m Ba₃V₂O₈(0001)", "family": "junctions of semiconductors and insulators", "design": {"substrate": "Ba3V2O8", "film": "LaSF", "fit": 1}, "method": "One abrupt interface between two stoichiometric slabs in vacuum, at 0 K, with the film strained to the substrate. Each crystal was relaxed beforehand in r²SCAN+rVV10 in VASP. The learned potential PET-MAD ranked its faces and endings, and with D3 chose the arrangement, and but for a ferromagnet set the film's thinning and inner displacements and each slab's far face, which DFT holds as they are. r²SCAN+rVV10 in our DFT code (PAW, 480 eV, dipole correction) relaxed up to 6 Å on each side of the interface, and the same atoms of each slab alone, for up to three pairs of endings. The values are those of the pair with the highest work of separation less what its two cuts cost in the potential. Band edges are those of the unstrained bulk crystals in HSE06, plus any spin–orbit shift from r²SCAN in VASP, lined up by the atoms' potentials in each slab's middle, and followed to the interface along any field there.", "check_against_measurements": {"summary": "The valence offsets were compared with published measurements on 103 pairs, whatever face was measured, and the conduction offsets on 40, many of them derived from measured gaps. They were 0.91 and 0.93 eV off (root mean square). Half of the valence offsets were within 0.38 eV, but 19 missed by over 1 eV, and the worst by 3.9 eV. Sorted afterwards, those with a face that is said to be made neutral by a partly filled plane, or with a warning of a field, did no better than predicting no change, and those with a gap of over 6 eV were about 1.2 eV off. The work and the dipole are unchecked. About a fifth of the library was added after this comparison: most of its magnets, ordered alloys and semimetals, every crystal of over 24 atoms, and those with Pr, Nd or a noble gas.", "properties": {"valence offset": {"bar": "missed, with a mean error in a change of 0.92 eV, against a bar of 0.35 and 1.76 for predicting no change", "least_change_taken_as_resolved": "0.95 eV"}, "conduction offset": {"bar": "missed, with a mean error in a change of 0.70 eV, against a bar of 0.35 and 1.42 for predicting no change", "least_change_taken_as_resolved": "0.95 eV"}}}, "known_limit": "Our DFT code often warns that a k-mesh, which is shifted off Γ, lacks the crystal's symmetry. For 107 bulk crystals with that warning, the HSE06 gaps were within 0.1 eV of VASP's. Its effect on the slabs is untested.", "warnings": ["Nothing tests whether the two crystals would react, or whether this interface could be grown. Other faces, endings or oxygen contents can give very different values."], "substrate": {"formula": "Ba3V2O8", "space_group": "R-3m", "lattice_lengths_A": [5.751, 5.751, 21.286], "face": "(0001)", "cells_in_the_ending": 1, "outer_planes_before_relaxing": "Ba, O₃ at 0.6 Å, V at 1.2 Å, BaO₂ at 2.7 Å", "hse06_gap_eV": 5.34, "spin_orbit_coupling_included": true, "bare_ionisation_energy_eV": 5.45, "bare_electron_affinity_eV": 0.11}, "film": {"formula": "LaSF", "space_group": "P4/nmm", "lattice_lengths_A": [4.039, 4.039, 6.932], "face": "(001)", "cells_in_the_ending": 1, "outer_planes_before_relaxing": "S, La at 0.8 Å, F₂ at 2.4 Å", "hse06_gap_eV": 2.35, "spin_orbit_coupling_included": true, "bare_ionisation_energy_eV": 6.9, "bare_electron_affinity_eV": 4.55}, "fit": "5 cells of LaSF(001) on 3 of Ba₃V₂O₈(0001), with [110] along [1-210], in 85.9 Å² and 207 atoms; the film is strained by +4.6% and +0.7% in the plane and −2.9% along its normal", "values": {"valence_offset_eV": -0.7, "conduction_offset_eV": -3.69, "work_of_separation_J_per_m2": 0.28, "shortest_distance_across_A": 3.32, "interface_dipole_eV": 0.75, "alignment": "staggered (type II), with the lower conduction edge in LaSF and the higher valence edge in Ba₃V₂O₈"}, "standard_errors": {}, "definitions": {"valence_offset_eV": "The film's valence edge less the substrate's.", "conduction_offset_eV": "The film's conduction edge less the substrate's.", "work_of_separation_J_per_m2": "The energy to part the interface into two relaxed slabs, with the film still strained.", "shortest_distance_across_A": "The shortest distance between an atom of the substrate and one of the film.", "interface_dipole_eV": "How far joining raises the film's levels against the substrate's, from where a common vacuum level puts them."}, "search": ["the learned potential PET-MAD, with D3's dispersion, relaxed 32 placings, and has a work of separation of 0.36 J/m² for this one", "Ba₃V₂O₈ ends, before relaxing and in one cell of its face, in Ba, O₃ at 0.6 Å, V at 1.2 Å, BaO₂ at 2.7 Å", "LaSF ends, before relaxing and in one cell of its face, in S, La at 0.8 Å, F₂ at 2.4 Å"], "other_endings": [], "bonding": "shortest distance across 3.32 Å (S–Ba, the film's atom first); contacts within 1.17 times their covalent radii and 0.7 Å of both atoms' shortest: S–Ba 4.7 per nm² at 3.32–3.67 Å", "structure": {"cell_A": [[5.751, 0.0, 0.0], [-2.875, 14.941, 0.0], [0.0, 0.0, 53.76]], "symbols": "Ba O O O V O Ba O V O O O Ba Ba O O O V O Ba O V O O O Ba Ba O O O V O Ba O V O O O Ba Ba O O O V O Ba O V O O O Ba Ba O O O V O Ba O V O O O Ba Ba O O O V O Ba O V O O O Ba Ba O O O V O Ba O V O O O Ba Ba O O O V O Ba O V O O O Ba Ba O O O V O Ba O V O O O Ba S La F F La S S La F F La S S La F F La S S La F F La S S La F F La S S La F F La S S La F F La S S La F F La S S La F F La S S La F F La S S La F F La S S La F F La S S La F F La S S La F F La S S La F F La S", "substrate_atoms": 117, "positions_from_the_learned_potential_A": [[2.88, 4.98, 6.57], [4.27, 2.44, 7.03], [1.5, 2.48, 7.03], [2.85, 0.06, 7.02], [2.88, 1.66, 7.62], [2.87, 14.93, 9.04], [0.0, 3.33, 9.11], [2.88, 1.64, 9.33], [5.75, 0.0, 10.75], [1.48, 4.17, 11.31], [4.27, 4.17, 11.31], [-0.0, 1.62, 11.31], [2.88, 1.66, 11.89], [-0.0, 3.32, 13.52], [1.4, 0.81, 14.09], [4.35, 0.81, 14.09], [2.88, 3.36, 14.09], [5.75, 0.0, 14.68], [0.0, 3.32, 16.12], [2.88, 1.66, 16.25], [2.88, 4.98, 16.38], [-0.0, 3.32, 17.83], [4.35, 2.51, 18.41], [1.4, 2.51, 18.41], [0.0, 4.94, 18.41], [0.0, 0.0, 18.98], [2.88, 1.66, 20.62], [1.4, 4.13, 21.19], [4.35, 4.13, 21.19], [-0.0, 1.7, 21.19], [0.0, 3.32, 21.76], [2.65, 1.78, 23.18], [-2.73, 14.89, 23.4], [0.0, 3.34, 23.46], [2.89, 1.7, 24.87], [1.54, 0.92, 25.6], [4.28, 0.82, 25.27], [3.05, 3.26, 25.53], [0.01, 3.3, 25.94], [0.01, 9.96, 6.57], [1.39, 7.42, 7.03], [-1.37, 7.46, 7.03], [-0.02, 5.04, 7.02], [0.0, 6.64, 7.62], [2.87, 4.97, 9.04], [2.88, 8.31, 9.11], [0.0, 6.62, 9.33], [2.88, 4.98, 10.75], [-1.4, 9.15, 11.31], [1.4, 9.15, 11.31], [2.88, 6.6, 11.31], [0.0, 6.64, 11.89], [2.88, 8.3, 13.52], [4.27, 5.79, 14.09], [1.48, 5.79, 14.09], [-0.0, 8.35, 14.09], [2.88, 4.98, 14.68], [2.88, 8.3, 16.12], [0.0, 6.64, 16.25], [-0.0, 9.96, 16.38], [2.88, 8.3, 17.83], [1.48, 7.49, 18.41], [4.27, 7.49, 18.41], [2.88, 9.92, 18.41], [2.88, 4.98, 18.98], [-0.0, 6.64, 20.62], [-1.48, 9.11, 21.19], [1.48, 9.11, 21.19], [2.88, 6.68, 21.19], [2.87, 8.3, 21.76], [0.25, 6.63, 23.16], [2.77, 4.94, 23.38], [2.95, 8.32, 23.46], [0.03, 6.62, 24.86], [4.29, 5.93, 25.29], [1.29, 5.73, 25.59], [0.09, 8.21, 25.48], [2.87, 8.18, 25.95], [-2.87, 14.94, 6.57], [-1.48, 12.4, 7.03], [1.5, 12.44, 7.03], [2.85, 10.02, 7.02], [2.88, 11.62, 7.62], [-0.0, 9.95, 9.04], [0.0, 13.29, 9.11], [2.88, 11.6, 9.33], [-0.0, 9.96, 10.75], [1.48, 14.13, 11.31], [-1.48, 14.13, 11.31], [0.0, 11.58, 11.31], [2.88, 11.62, 11.89], [-0.0, 13.28, 13.52], [1.4, 10.77, 14.09], [-1.4, 10.77, 14.09], [2.88, 13.33, 14.09], [0.0, 9.96, 14.68], [0.0, 13.28, 16.12], [2.88, 11.62, 16.25], [2.88, 14.94, 16.38], [0.0, 13.28, 17.83], [-1.4, 12.47, 18.41], [1.4, 12.47, 18.41], [0.0, 14.9, 18.41], [0.0, 9.96, 18.98], [2.88, 11.62, 20.62], [1.4, 14.09, 21.19], [-1.4, 14.09, 21.19], [0.0, 11.67, 21.19], [0.0, 13.28, 21.76], [3.03, 11.64, 23.22], [-0.13, 9.97, 23.44], [-0.03, 13.33, 23.45], [2.85, 11.62, 24.93], [1.3, 11.08, 25.39], [-1.72, 10.59, 25.6], [3.03, 13.2, 25.54], [0.05, 13.39, 25.96], [-1.46, 9.44, 47.19], [4.29, 6.44, 46.33], [2.86, 7.94, 44.78], [-0.02, 7.94, 44.78], [-1.46, 9.43, 43.22], [4.29, 6.44, 42.44], [-1.46, 9.43, 40.35], [4.29, 6.44, 39.57], [2.85, 7.94, 38.03], [-0.03, 7.94, 38.03], [-1.46, 9.43, 36.49], [4.29, 6.44, 35.71], [-1.46, 9.43, 33.62], [4.28, 6.46, 32.86], [2.86, 7.93, 31.29], [-0.02, 7.94, 31.27], [-1.42, 9.43, 29.72], [4.24, 6.47, 28.85], [1.42, 0.47, 47.19], [-1.46, 12.42, 46.33], [2.86, 13.91, 44.78], [-0.02, 13.91, 44.78], [1.41, 0.46, 43.22], [-1.46, 12.42, 42.44], [1.41, 0.47, 40.35], [-1.46, 12.42, 39.57], [2.85, 13.91, 38.03], [-0.03, 13.91, 38.03], [1.41, 0.47, 36.49], [-1.46, 12.42, 35.71], [1.41, 0.47, 33.62], [-1.44, 12.42, 32.86], [2.86, 13.91, 31.28], [-0.0, 13.92, 31.3], [1.39, 0.45, 29.69], [-1.37, 12.46, 28.9], [1.42, 12.43, 47.19], [1.42, 9.43, 46.33], [-0.02, 10.92, 44.78], [2.85, 10.92, 44.78], [1.41, 12.42, 43.22], [1.41, 9.43, 42.44], [1.41, 12.42, 40.35], [1.41, 9.43, 39.57], [-0.03, 10.92, 38.03], [2.85, 10.93, 38.03], [1.41, 12.42, 36.49], [1.41, 9.43, 35.71], [1.41, 12.42, 33.62], [1.43, 9.42, 32.86], [0.02, 10.9, 31.27], [2.89, 10.93, 31.27], [1.46, 12.43, 29.78], [1.49, 9.38, 28.87], [1.42, 6.45, 47.19], [1.42, 3.46, 46.33], [-0.02, 4.95, 44.78], [2.85, 4.95, 44.78], [1.41, 6.44, 43.22], [1.41, 3.45, 42.44], [1.41, 6.44, 40.35], [1.41, 3.46, 39.57], [-0.03, 4.95, 38.03], [2.85, 4.95, 38.03], [1.41, 6.44, 36.49], [1.41, 3.45, 35.71], [1.41, 6.44, 33.62], [1.39, 3.45, 32.87], [-0.07, 4.97, 31.29], [2.82, 4.95, 31.29], [1.39, 6.46, 29.71], [1.33, 3.45, 28.95], [4.29, 3.46, 47.19], [4.29, 0.47, 46.33], [2.86, 1.96, 44.78], [-0.02, 1.96, 44.78], [4.29, 3.45, 43.22], [4.29, 0.47, 42.44], [4.29, 3.45, 40.35], [4.29, 0.47, 39.57], [2.85, 1.96, 38.03], [-0.03, 1.96, 38.03], [4.29, 3.45, 36.49], [4.29, 0.47, 35.71], [4.29, 3.45, 33.62], [4.28, 0.46, 32.86], [2.82, 1.95, 31.28], [-0.07, 1.93, 31.29], [4.22, 3.46, 29.84], [4.25, 0.43, 28.84]], "relaxed_positions_A": [[2.88, 4.98, 6.57], [4.27, 2.44, 7.03], [1.5, 2.48, 7.03], [2.85, 0.06, 7.02], [2.88, 1.66, 7.62], [2.87, 14.93, 9.04], [0.0, 3.33, 9.11], [2.88, 1.64, 9.33], [5.75, 0.0, 10.75], [1.48, 4.17, 11.31], [4.27, 4.17, 11.31], [0.0, 1.62, 11.31], [2.88, 1.66, 11.89], [0.0, 3.32, 13.52], [1.4, 0.81, 14.09], [4.35, 0.81, 14.09], [2.88, 3.36, 14.09], [5.75, 0.0, 14.68], [0.0, 3.32, 16.12], [2.88, 1.66, 16.25], [2.88, 4.98, 16.38], [0.0, 3.32, 17.83], [4.35, 2.51, 18.41], [1.4, 2.51, 18.41], [0.0, 4.94, 18.41], [0.0, 0.0, 18.98], [2.88, 1.66, 20.62], [1.4, 4.13, 21.19], [4.35, 4.13, 21.19], [0.0, 1.7, 21.19], [-0.0, 3.32, 21.75], [2.59, 1.68, 23.25], [-2.73, 14.91, 23.39], [-0.0, 3.34, 23.46], [2.87, 1.67, 24.94], [1.56, 0.89, 25.75], [4.3, 0.86, 25.33], [3.0, 3.26, 25.53], [-0.02, 3.32, 25.91], [0.01, 9.96, 6.57], [1.39, 7.42, 7.03], [-1.37, 7.46, 7.03], [-0.02, 5.04, 7.02], [0.0, 6.64, 7.62], [2.87, 4.97, 9.04], [2.88, 8.31, 9.11], [0.0, 6.62, 9.33], [2.88, 4.98, 10.75], [-1.4, 9.15, 11.31], [1.4, 9.15, 11.31], [2.88, 6.6, 11.31], [0.0, 6.64, 11.89], [2.88, 8.3, 13.52], [4.27, 5.79, 14.09], [1.48, 5.79, 14.09], [0.0, 8.35, 14.09], [2.88, 4.98, 14.68], [2.88, 8.3, 16.12], [0.0, 6.64, 16.25], [0.0, 9.96, 16.38], [2.88, 8.3, 17.83], [1.48, 7.49, 18.41], [4.27, 7.49, 18.41], [2.88, 9.92, 18.41], [2.88, 4.98, 18.98], [0.0, 6.64, 20.62], [-1.48, 9.11, 21.19], [1.48, 9.11, 21.19], [2.88, 6.68, 21.19], [2.88, 8.3, 21.76], [0.27, 6.59, 23.22], [2.78, 4.96, 23.38], [2.95, 8.31, 23.46], [0.03, 6.63, 24.91], [4.32, 5.89, 25.34], [1.32, 5.8, 25.69], [0.02, 8.23, 25.48], [2.89, 8.22, 25.92], [-2.87, 14.94, 6.57], [-1.48, 12.4, 7.03], [1.5, 12.44, 7.03], [2.85, 10.02, 7.02], [2.88, 11.62, 7.62], [-0.0, 9.95, 9.04], [0.0, 13.29, 9.11], [2.88, 11.6, 9.33], [-0.0, 9.96, 10.75], [1.48, 14.13, 11.31], [-1.48, 14.13, 11.31], [0.0, 11.58, 11.31], [2.88, 11.62, 11.89], [0.0, 13.28, 13.52], [1.4, 10.77, 14.09], [-1.4, 10.77, 14.09], [2.88, 13.33, 14.09], [0.0, 9.96, 14.68], [0.0, 13.28, 16.12], [2.88, 11.62, 16.25], [2.88, 14.94, 16.38], [0.0, 13.28, 17.83], [-1.4, 12.47, 18.41], [1.4, 12.47, 18.41], [0.0, 14.9, 18.41], [0.0, 9.96, 18.98], [2.88, 11.62, 20.62], [1.4, 14.09, 21.19], [-1.4, 14.09, 21.19], [0.0, 11.67, 21.19], [0.0, 13.28, 21.75], [3.02, 11.61, 23.23], [-0.11, 9.98, 23.41], [-0.04, 13.31, 23.46], [2.86, 11.61, 24.94], [1.35, 11.0, 25.43], [-1.65, 10.66, 25.63], [2.97, 13.21, 25.53], [0.05, 13.34, 25.93], [-1.46, 9.44, 47.13], [4.29, 6.45, 46.28], [2.86, 7.94, 44.72], [-0.02, 7.94, 44.72], [-1.46, 9.43, 43.17], [4.29, 6.45, 42.39], [-1.46, 9.44, 40.29], [4.29, 6.45, 39.51], [2.85, 7.94, 37.97], [-0.03, 7.94, 37.97], [-1.47, 9.44, 36.43], [4.29, 6.45, 35.66], [-1.46, 9.44, 33.56], [4.28, 6.46, 32.77], [2.86, 7.94, 31.27], [-0.02, 7.94, 31.23], [-1.42, 9.44, 29.71], [4.24, 6.48, 28.86], [1.42, 0.48, 47.13], [-1.46, 12.42, 46.28], [2.86, 13.92, 44.72], [-0.02, 13.92, 44.72], [1.41, 0.47, 43.17], [-1.46, 12.42, 42.39], [1.41, 0.47, 40.29], [-1.46, 12.42, 39.51], [2.85, 13.92, 37.97], [-0.03, 13.92, 37.97], [1.41, 0.47, 36.43], [-1.46, 12.42, 35.66], [1.41, 0.47, 33.56], [-1.45, 12.44, 32.78], [2.87, 13.93, 31.24], [-0.01, 13.93, 31.27], [1.4, 0.47, 29.59], [-1.38, 12.45, 28.91], [1.42, 12.43, 47.13], [1.42, 9.44, 46.28], [-0.02, 10.93, 44.72], [2.85, 10.93, 44.72], [1.41, 12.42, 43.17], [1.41, 9.43, 42.39], [1.41, 12.42, 40.29], [1.41, 9.44, 39.51], [-0.03, 10.93, 37.97], [2.85, 10.93, 37.97], [1.41, 12.42, 36.43], [1.41, 9.43, 35.66], [1.41, 12.42, 33.56], [1.43, 9.42, 32.78], [0.01, 10.91, 31.25], [2.89, 10.94, 31.25], [1.45, 12.43, 29.77], [1.49, 9.41, 28.88], [1.42, 6.45, 47.13], [1.42, 3.46, 46.28], [-0.02, 4.95, 44.72], [2.85, 4.95, 44.72], [1.41, 6.45, 43.17], [1.41, 3.46, 42.39], [1.41, 6.45, 40.29], [1.41, 3.46, 39.51], [-0.03, 4.95, 37.97], [2.85, 4.95, 37.97], [1.41, 6.45, 36.43], [1.41, 3.46, 35.66], [1.41, 6.45, 33.56], [1.39, 3.45, 32.78], [-0.06, 4.98, 31.25], [2.82, 4.96, 31.24], [1.39, 6.45, 29.65], [1.33, 3.45, 28.94], [4.29, 3.47, 47.13], [4.29, 0.47, 46.28], [2.86, 1.96, 44.72], [-0.02, 1.96, 44.72], [4.29, 3.46, 43.17], [4.29, 0.47, 42.39], [4.29, 3.46, 40.29], [4.29, 0.47, 39.51], [2.85, 1.96, 37.97], [-0.03, 1.96, 37.97], [4.29, 3.46, 36.43], [4.29, 0.47, 35.66], [4.29, 3.46, 33.56], [4.28, 0.46, 32.77], [2.82, 1.96, 31.24], [-0.06, 1.94, 31.25], [4.23, 3.46, 29.81], [4.26, 0.45, 28.84]], "largest_force_eV_per_A": 0.031}, "run_times": ["structure search with the learned potential PET-MAD and D3 (207 atoms): 494 s on 16 vCPUs (AMD EPYC).", "r²SCAN+rVV10 potentials and edges of a bulk crystal in our DFT code, 2 runs (6 to 13 atoms): 6 to 9 s each on 16 vCPUs (AMD EPYC, Intel Xeon).", "HSE06 band edges of a bulk crystal in our DFT code, 2 runs (6 to 13 atoms): 19 to 21 s each on 16 vCPUs (AMD EPYC, Intel Xeon).", "r²SCAN+rVV10 relaxation of a slab in our DFT code, 3 runs (90 to 207 atoms): 120 to 1,234 s each on 16 vCPUs (AMD EPYC, Intel Xeon).", "r²SCAN+rVV10 single point of a slab in our DFT code, 3 runs (90 to 207 atoms): 53 to 298 s each on 16 vCPUs (AMD EPYC)."]}